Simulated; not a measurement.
{"formula": "La3Pt3Si7", "space_group": "Amm2", "property": "plasma frequency and Fermi velocity", "method": {"name": "r²SCAN", "program": "The DFT code and BoltzTraP2 26.3.1", "known_error": "In our tests on 28 metals, its plasma frequencies missed the measured ones by 13% in the median and were mostly too high, most of all in the magnets Fe and FeSn, at 1.7 and 2.6 times the measured."}, "notes": ["BoltzTraP2 interpolated the bands from 2645 irreducible k-points. The sums over the Fermi surface are at 300 K, without spin–orbit coupling. The plasma frequency is Drude's, unscreened. All electrons are taken to have one mean free path λ, which isn't calculated. Correlations that make electrons heavier are left out."], "values": {"plasma_frequency_eV": 3.01, "rms_fermi_velocity_1e5_m_per_s": 4.18, "resistivity_times_mean_free_path_1e-16_ohm_m2": 25.2, "lowest_plasma_frequency_eV": 1.75, "highest_plasma_frequency_eV": 3.48, "resistivity_times_mean_free_path_along_best_axis_1e-16_ohm_m2": 19.3, "resistivity_times_mean_free_path_along_worst_axis_1e-16_ohm_m2": 63.4}, "structure": {"cell": {"a": 4.361, "b": 4.282, "c": 26.655}, "sites": [["La", "2a", 0, 0, 0], ["La", "2a", 0, 0, 0.3693], ["La", "2b", 0.5, 0, 0.6843], ["Pt", "2a", 0, 0, 0.234], ["Pt", "2b", 0.5, 0, 0.5525], ["Pt", "2b", 0.5, 0, 0.8211], ["Si", "2a", 0, 0, 0.1437], ["Si", "2a", 0, 0, 0.5932], ["Si", "2a", 0, 0, 0.7781], ["Si", "2b", 0.5, 0, 0.0944], ["Si", "2b", 0.5, 0, 0.2768], ["Si", "2b", 0.5, 0, 0.4598], ["Si", "2b", 0.5, 0, 0.9128]], "relaxed_in": "r²SCAN", "starting_structure": "a guess, made by putting other elements into another crystal's structure, and relaxing or resizing it with learned potentials"}, "ground_state": {"method": "r²SCAN", "program": "dft", "energy_above_hull_meV_per_atom": 3, "magnetic_order": "none"}, "notes_on_the_results": {"notes": ["The plasma frequency is 3.48 eV along a, 3.46 along b and 1.75 along c, with a root mean square of 3.01. On their own k-mesh, these sums have 0.38 states per eV and atom at the Fermi level.", "The resistivity times λ is 19.3 × 10⁻¹⁶ Ω m² along a, 19.4 along b and 63.4 along c, with a harmonic mean of 25.2."]}, "run_times": {"this_property": ["r²SCAN single point with band energies, 10 runs (13 atoms, 243 k-points): from 17 s (bands at 160 k-points) to 73 s (bands at 1,322 k-points) on 16 vCPUs (AMD EPYC), summing to 6.6 min.", "BoltzTraP2, band interpolation and Boltzmann transport, 5 runs (13 atoms): from 3 s (6 bands, 85 irreducible k-points) to 42 s (7 bands, 2,645 irreducible k-points) on 4 vCPUs (Intel Xeon), summing to 63 s.", "Together these used 1.8 vCPU-hours."]}}